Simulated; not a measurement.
{"series": "Single impacts of Ne at 25 eV on a rearranged form of amorphous Si₃N₄ with NH₂ and NH, along the normal", "what_changes": "the aim", "about": "These values are gathered from the members' own records, and the series may have further members that aren't given here. A pair of members is compared in the methods that have both. The methods disagree on it if two put it in opposite orders, each by more than any stated margin, and it's otherwise too close to tell if one is within that margin. Signs are counted likewise. A percentage is null where the mean size is within the margin. Agreement between methods doesn't show that they're right.", "quantities": [{"quantity": "the share of its energy that the projectile takes away, in %", "methods_and_checks": ["Each value is from one trajectory of a neutral atom into a slab at rest, by Born–Oppenheimer dynamics in VASP in the functional that is named. It hasn't been checked against measurements. The periodic cells are small, which can change what leaves and the damage. Such cells were tested against much larger ones with Ar, on a learned potential. Where either cell lost an atom off its top, both lost as many in about 70%. The counts of broken bonds differed by 28% of their mean. Bonds are judged by distance."], "members": [{"member": "a point 0.1 Å from the highest Si atom", "note": "In r²SCAN: The Ne is reflected, and keeps 4.08 eV (16.3% of its energy). Knocked off the top: H. Once relaxed, atoms of the slab that have moved by over 1 Å: 2 N and 3 H (the deepest began 0.5 Å beneath the host's top). The furthest move is 3.75 Å. Bonds between its remaining atoms that are broken: 2 Si–N. New ones: 1 N–N and 1 Si–N (1.43 to 1.72 Å). Its own record lists a doubt.", "r²SCAN": 16.3, "PBEsol": 15.8, "RPBE": 10.4}, {"member": "point 1 of an evenly scattered sequence", "note": "In r²SCAN: The Ne is reflected, and keeps 4.02 eV (16.1% of its energy). Nothing else leaves within 257 fs. No bond is left broken or new.", "r²SCAN": 16.1}]}, {"quantity": "the projectile's greatest depth beneath the host's highest atom, in Å", "methods_and_checks": ["Each value is from one trajectory of a neutral atom into a slab at rest, by Born–Oppenheimer dynamics in VASP in the functional that is named. It hasn't been checked against measurements."], "members": [{"member": "a point 0.1 Å from the highest Si atom", "note": "Its own record lists a doubt.", "r²SCAN": 0.01, "PBEsol": 0.08, "RPBE": -0.01}, {"member": "point 1 of an evenly scattered sequence", "r²SCAN": 4.27}]}, {"quantity": "the greatest kinetic energy of any of the slab's atoms, in eV", "methods_and_checks": ["Each value is from one trajectory of a neutral atom into a slab at rest, by Born–Oppenheimer dynamics in VASP in the functional that is named. It hasn't been checked against measurements."], "members": [{"member": "a point 0.1 Å from the highest Si atom", "note": "Its own record lists a doubt.", "r²SCAN": 11.12, "PBEsol": 11.16, "RPBE": 10.29}, {"member": "point 1 of an evenly scattered sequence", "r²SCAN": 5.15}]}, {"quantity": "the potential energy at the step with the greatest force on the projectile, in eV", "methods_and_checks": ["Single points in VASP on structures from one r²SCAN trajectory for each member, counted from the slab at rest and the projectile far away. All the methods share those structures, and what an impact leaves is partly chance, so their agreement doesn't make a jump between members a trend. No such energy has been checked against a measurement."], "members": [{"member": "a point 0.1 Å from the highest Si atom", "note": "Its own record lists a doubt.", "r²SCAN": 8.71, "r²SCAN+rVV10": 8.64, "PBEsol": 8.16, "RPBE": 8.84}, {"member": "point 1 of an evenly scattered sequence", "r²SCAN": 9.98, "r²SCAN+rVV10": 9.85, "PBEsol": 9.78, "RPBE": 10.84, "HSE06": 10.1}], "agreement": {"margin": 0.2, "all methods": {"on_each_member's_sign": {"agree": 2, "disagree": 0}, "on_each_pair's_order": {"agree": 1, "disagree": 0}}, "r²SCAN+rVV10 against r²SCAN": {"on_each_member's_sign": {"agree": 2, "disagree": 0}, "on_each_pair's_order": {"agree": 1, "disagree": 0}, "mean_difference": -0.1, "mean_absolute_difference_as_percent_of_the_mean_size": 1.1, "mean_absolute_difference_in_changes_between_members_as_percent_of_their_mean_size": 4.7}, "PBEsol against r²SCAN": {"on_each_member's_sign": {"agree": 2, "disagree": 0}, "on_each_pair's_order": {"agree": 1, "disagree": 0}, "mean_difference": -0.375, "mean_absolute_difference_as_percent_of_the_mean_size": 4.0, "mean_absolute_difference_in_changes_between_members_as_percent_of_their_mean_size": 27.6}, "RPBE against r²SCAN": {"on_each_member's_sign": {"agree": 2, "disagree": 0}, "on_each_pair's_order": {"agree": 1, "disagree": 0}, "mean_difference": 0.495, "mean_absolute_difference_as_percent_of_the_mean_size": 5.3, "mean_absolute_difference_in_changes_between_members_as_percent_of_their_mean_size": 57.5}}}]}